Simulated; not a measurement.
{"formula": "Fr2RbHg2F7", "space_group": "I4/mmm", "property": "Bader charges", "method": {"name": "r²SCAN, with Bader's analysis of the density", "program": "our DFT code", "known_error": "In our tests on over 100 crystals, our DFT code's and VASP's mean charges of an element differed by 0.01 e in the median, and by about 0.3 e at most, in perchlorates, where our DFT code's match a calculation with all the electrons."}, "notes": ["Sites are numbered by element in the order of the structure's list, and are given only where an element's atoms differ by 0.05 e or more.", "A Bader charge is not an oxidation state: in a salt it's usually smaller, and in an alloy it also counts how the atoms share the space.", "Our own script averages the atoms' charges, and gives any maximum of the density on a bond between two like atoms of a non-metal or metalloid to those atoms.", "The values leave out spin–orbit coupling.", "The remaining notes are on the crystal's structure and ground state.", "Nearly all the compounds of Fr from which the hull is built are copies of like elements' compounds, so a missing competing phase is likelier than usual.", "The gap of a halide in r²SCAN is typically 25 to 35% too narrow, by our tests.", "With spin–orbit coupling a gap in r²SCAN is usually too narrow, so it needn't be nearer the real one than the gap without."], "values": {"mean_charges_e": {"Fr": 0.93, "Rb": 0.92, "Hg": 1.29, "F": -0.77}, "charges_of_unlike_sites_e": {"F1": -0.73, "F2": -0.8, "F3": -0.76}, "mean_basin_volumes_Å3": {"Fr": 39.5, "Rb": 26.7, "Hg": 17.4, "F": 15.9}}, "structure": {"cell": {"a": 4.611, "c": 23.809}, "sites": [["Fr", "4e", 0, 0, 0.1822], ["Rb", "2a", 0, 0, 0], ["Hg", "4e", 0, 0, 0.4054], ["F", "2b", 0, 0, 0.5], ["F", "4e", 0, 0, 0.3106], ["F", "8g", 0, 0.5, 0.0895]], "relaxed_in": "r²SCAN", "starting_structure": "a guess, made by putting other elements into another crystal's structure, with its cell estimated from like compounds, by learned potentials and a fit to DFT's volumes"}, "ground_state": {"method": "r²SCAN", "program": "our DFT code", "energy_above_hull_meV_per_atom": 7, "magnetic_order": "none"}, "run_times": {"this_property": ["Our DFT code, r²SCAN single point with Bader charges (12 atoms, 144 k-points): 27 s on 4 vCPUs (Intel Xeon)."]}}